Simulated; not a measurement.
{"series": "Selective deposition: Ru(EtCp)(dmpd) [(2,4-dimethylpentadienyl)(ethylcyclopentadienyl)ruthenium] on a layer of AcOH [acetic acid] on each surface", "what_changes": "the surface", "about": "These values are gathered from the members' own records, and the series may have further members that aren't given here. A pair of members is compared in the methods that have both. The methods disagree on it if two put it in opposite orders, each by more than any stated margin, and it's otherwise too close to tell if one is within that margin. Signs are counted likewise. A percentage is null where the mean size is within the margin. Agreement between methods doesn't show that they're right.", "quantities": [{"quantity": "the whole precursor's adsorption energy on the full layer, in eV", "methods_and_checks": ["Plane-wave PAW DFT on slabs in the DFT code. Learned potentials proposed the structures, r²SCAN+rVV10 converged them, and any other method is a single point on those. Energies have no zero-point terms. Each member has the fastest of its searched reactions, by transition-state theory at 250 °C and 10 Pa, so the sort can change along the series. A product can fall back until its by-product leaves, or until a further step uses it up, which is assumed to take a second. An H atom that splits off an arriving molecule on a metal is assumed not to return. The layer is one packing in a small periodic cell, on an ideal slab, and a missing molecule repeats in every cell. A real layer has a range of gaps, and boundaries and dirt, and can spread aside to make room. A co-reactant can also change it, as by hydrolysing a silane's remaining ligands. So these numbers don't say whether a real film grows. No barrier in a layer has been checked against a measurement. Forty cases on layers were searched again, from another seed and with twice the effort. In r²SCAN+rVV10, 76 bound states moved by 0.06 eV on average (5% of the binding), and three were lower by 0.2 to 0.9 eV. 126 reactions' tops moved by 0.15 eV (13% of their mean distance from the gas's level): 12 were lower by 0.2 to 1.3 eV, and 14 higher by 0.2 to 1.0. So the fastest rate at 250 °C moved over a hundredfold on 17 of 75 faces. Both searches share their potentials and their rules for sites, and can miss the same path. These are calculated steps on ideal slabs, and no forecast of whether or where a film grows, even where the methods agree. A rule that we built on such steps called 22 of 50 published cases of selective deposition rightly (44%), where always saying “no selectivity” gets 25."], "members": [{"member": "amorphous SiO₂ with 4.1 OH per nm²", "r²SCAN+rVV10": -0.74, "rev-vdW-DF2": -0.67, "optB88-vdW": -1.05, "HSE06-D3(BJ)": -0.8, "ωB97M-V": -0.87}, {"member": "amorphous Si₃N₄ with 4.3 NH₂ and 4.3 NH per nm²", "r²SCAN+rVV10": -0.96, "rev-vdW-DF2": -0.85, "optB88-vdW": -1.2, "HSE06-D3(BJ)": -1.0, "ωB97M-V": -1.11}, {"member": "bare Ru(0001)", "r²SCAN+rVV10": -0.52, "rev-vdW-DF2": -0.41, "optB88-vdW": -0.64}, {"member": "methylated amorphous SiO₂ (a model of SiOCH), with 2.8 Si–CH₃ and 1.4 OH per nm²", "r²SCAN+rVV10": -0.67, "rev-vdW-DF2": -0.62, "optB88-vdW": -0.9, "HSE06-D3(BJ)": -0.79, "ωB97M-V": -0.77}]}, {"quantity": "the energy of the fastest reaction's top on the full layer, from the reactants, in eV", "methods_and_checks": ["Plane-wave PAW DFT on slabs in the DFT code. Learned potentials proposed the structures, r²SCAN+rVV10 converged them, and any other method is a single point on those. Energies have no zero-point terms. Each member has the fastest of its searched reactions, by transition-state theory at 250 °C and 10 Pa, so the sort can change along the series. A product can fall back until its by-product leaves, or until a further step uses it up, which is assumed to take a second. An H atom that splits off an arriving molecule on a metal is assumed not to return. The layer is one packing in a small periodic cell, on an ideal slab, and a missing molecule repeats in every cell. A real layer has a range of gaps, and boundaries and dirt, and can spread aside to make room. A co-reactant can also change it, as by hydrolysing a silane's remaining ligands. So these numbers don't say whether a real film grows. No barrier in a layer has been checked against a measurement. Forty cases on layers were searched again, from another seed and with twice the effort. In r²SCAN+rVV10, 76 bound states moved by 0.06 eV on average (5% of the binding), and three were lower by 0.2 to 0.9 eV. 126 reactions' tops moved by 0.15 eV (13% of their mean distance from the gas's level): 12 were lower by 0.2 to 1.3 eV, and 14 higher by 0.2 to 1.0. So the fastest rate at 250 °C moved over a hundredfold on 17 of 75 faces. Both searches share their potentials and their rules for sites, and can miss the same path. These are calculated steps on ideal slabs, and no forecast of whether or where a film grows, even where the methods agree. A rule that we built on such steps called 22 of 50 published cases of selective deposition rightly (44%), where always saying “no selectivity” gets 25."], "members": [{"member": "amorphous SiO₂ with 4.1 OH per nm²", "note": "O–H* + Ru(EtCp)(dmpd) → O–Ru(EtCp)* + Hdmpd. Its top is a constrained structure, and no saddle.", "r²SCAN+rVV10": 1.03, "rev-vdW-DF2": 1.11, "optB88-vdW": 0.67, "HSE06-D3(BJ)": 1.18, "ωB97M-V": 1.01}, {"member": "amorphous Si₃N₄ with 4.3 NH₂ and 4.3 NH per nm²", "note": "N–H* + Ru(EtCp)(dmpd) → N–Ru(EtCp)* + Hdmpd. Its top is a constrained structure, and no saddle.", "rev-vdW-DF2": 2.22, "optB88-vdW": 1.74, "HSE06-D3(BJ)": 2.21, "ωB97M-V": 1.81}, {"member": "bare Ru(0001)", "note": "Ru(EtCp)(dmpd) → C₁₄H₁₉Ru* + H*, by C–H scission. Its top is a constrained structure, and no saddle. Somewhere on its path inhibitors have moved across the face, with no barrier calculated for that.", "r²SCAN+rVV10": 3.15, "rev-vdW-DF2": 3.52, "optB88-vdW": 3.35}, {"member": "methylated amorphous SiO₂ (a model of SiOCH), with 2.8 Si–CH₃ and 1.4 OH per nm²", "note": "O–H* + Ru(EtCp)(dmpd) → O–Ru(EtCp)* + Hdmpd. Its top is a constrained structure, and no saddle.", "r²SCAN+rVV10": 0.86, "rev-vdW-DF2": 0.96, "optB88-vdW": 0.55, "HSE06-D3(BJ)": 0.84, "ωB97M-V": 0.77}]}, {"quantity": "the whole precursor's adsorption energy on the layer with one molecule missing, in eV", "methods_and_checks": ["Plane-wave PAW DFT on slabs in the DFT code. Learned potentials proposed the structures, r²SCAN+rVV10 converged them, and any other method is a single point on those. Energies have no zero-point terms. Each member has the fastest of its searched reactions, by transition-state theory at 250 °C and 10 Pa, so the sort can change along the series. A product can fall back until its by-product leaves, or until a further step uses it up, which is assumed to take a second. An H atom that splits off an arriving molecule on a metal is assumed not to return. The layer is one packing in a small periodic cell, on an ideal slab, and a missing molecule repeats in every cell. A real layer has a range of gaps, and boundaries and dirt, and can spread aside to make room. A co-reactant can also change it, as by hydrolysing a silane's remaining ligands. So these numbers don't say whether a real film grows. No barrier in a layer has been checked against a measurement. Forty cases on layers were searched again, from another seed and with twice the effort. In r²SCAN+rVV10, 76 bound states moved by 0.06 eV on average (5% of the binding), and three were lower by 0.2 to 0.9 eV. 126 reactions' tops moved by 0.15 eV (13% of their mean distance from the gas's level): 12 were lower by 0.2 to 1.3 eV, and 14 higher by 0.2 to 1.0. So the fastest rate at 250 °C moved over a hundredfold on 17 of 75 faces. Both searches share their potentials and their rules for sites, and can miss the same path. These are calculated steps on ideal slabs, and no forecast of whether or where a film grows, even where the methods agree. A rule that we built on such steps called 22 of 50 published cases of selective deposition rightly (44%), where always saying “no selectivity” gets 25."], "members": [{"member": "amorphous SiO₂ with 4.1 OH per nm²", "r²SCAN+rVV10": -0.77, "rev-vdW-DF2": -0.71, "optB88-vdW": -1.06, "HSE06-D3(BJ)": -0.86, "ωB97M-V": -0.89}, {"member": "amorphous Si₃N₄ with 4.3 NH₂ and 4.3 NH per nm²", "r²SCAN+rVV10": -1.01, "rev-vdW-DF2": -0.91, "optB88-vdW": -1.26, "HSE06-D3(BJ)": -1.07, "ωB97M-V": -1.16}, {"member": "bare Ru(0001)", "r²SCAN+rVV10": -0.58, "rev-vdW-DF2": -0.46, "optB88-vdW": -0.72}]}, {"quantity": "the energy of the fastest reaction's top on the layer with one molecule missing, from the reactants, in eV", "methods_and_checks": ["Plane-wave PAW DFT on slabs in the DFT code. Learned potentials proposed the structures, r²SCAN+rVV10 converged them, and any other method is a single point on those. Energies have no zero-point terms. Each member has the fastest of its searched reactions, by transition-state theory at 250 °C and 10 Pa, so the sort can change along the series. A product can fall back until its by-product leaves, or until a further step uses it up, which is assumed to take a second. An H atom that splits off an arriving molecule on a metal is assumed not to return. The layer is one packing in a small periodic cell, on an ideal slab, and a missing molecule repeats in every cell. A real layer has a range of gaps, and boundaries and dirt, and can spread aside to make room. A co-reactant can also change it, as by hydrolysing a silane's remaining ligands. So these numbers don't say whether a real film grows. No barrier in a layer has been checked against a measurement. Forty cases on layers were searched again, from another seed and with twice the effort. In r²SCAN+rVV10, 76 bound states moved by 0.06 eV on average (5% of the binding), and three were lower by 0.2 to 0.9 eV. 126 reactions' tops moved by 0.15 eV (13% of their mean distance from the gas's level): 12 were lower by 0.2 to 1.3 eV, and 14 higher by 0.2 to 1.0. So the fastest rate at 250 °C moved over a hundredfold on 17 of 75 faces. Both searches share their potentials and their rules for sites, and can miss the same path. These are calculated steps on ideal slabs, and no forecast of whether or where a film grows, even where the methods agree. A rule that we built on such steps called 22 of 50 published cases of selective deposition rightly (44%), where always saying “no selectivity” gets 25."], "members": [{"member": "amorphous SiO₂ with 4.1 OH per nm²", "note": "O–H* + Ru(EtCp)(dmpd) → O–Ru(EtCp)* + Hdmpd.", "r²SCAN+rVV10": 0.66, "rev-vdW-DF2": 0.77, "optB88-vdW": 0.29, "HSE06-D3(BJ)": 0.74, "ωB97M-V": 0.74}, {"member": "amorphous Si₃N₄ with 4.3 NH₂ and 4.3 NH per nm²", "note": "N–H* + Ru(EtCp)(dmpd) → N–Ru(EtCp)* + Hdmpd. Its top is a constrained structure, and no saddle.", "rev-vdW-DF2": 2.31, "optB88-vdW": 1.86, "HSE06-D3(BJ)": 2.17, "ωB97M-V": 1.98}, {"member": "bare Ru(0001)", "note": "Ru(EtCp)(dmpd) → C₁₄H₁₉Ru* + H*, by C–H scission. Its product has a RuC₁₄H₁₉ with no bond to the face or the layer. Whether that would stay wasn't calculated.", "r²SCAN+rVV10": 1.12, "rev-vdW-DF2": 1.41, "optB88-vdW": 1.11}]}]}